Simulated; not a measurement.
{"reaction": "Ir(acac)(CO)2 + AlH3 → IrH(CO)2 + AlH2(acac)", "what": "Exchange of ligands in the gas: acac on Ir changes places with H on the Al of AlH3.", "abbreviations": {"acac": "acetylacetonate, C5H7O2"}, "about": "One reaction of two uncharged molecules in the gas. The first is a precursor for atomic layer or chemical vapour deposition, a fragment of one or the product of its earlier exchanges, and the other a co-reactant, etchant, by-product or radical that it may meet. Such reactions run where doses overlap, and are only analogues of those on a surface. The reaction was listed by rule, so the same pair may react faster in another way, and its molecules may never have been made. Each is taken as a monomer, though some, such as BH3 and many of Al's, dimerise. Formulas show which atoms are joined, and no multiple bonds.", "method": {"program": "PySCF 2.15.1, in Gaussian basis sets with density fitting. Elements beyond Kr have scalar-relativistic core potentials, and lighter ones no relativity.", "search": "The learned potential OrbMol-v2 searched each molecule's shapes, conformers and spins. It sought the path from random guesses with the bonds half made, and by drawing the free molecules together, and followed each saddle down on both sides. Isomers of one complex are taken to interconvert freely.", "structures": "The lowest few forms of each molecule and the lowest path's saddles were relaxed in ωB97X-D3(BJ), in def2-TZVP with def2-SVP on C and H. So were that path's intermediates, and the reactants' complex and the deepest one where the potential binds them by over 34 kJ/mol, in one whole spin. That functional also gave the harmonic vibrations (by finite differences), the dipoles, the Mayer bond orders and the Hirshfeld charges, whose free atoms are spherical, spin-restricted Hartree–Fock ones.", "energies": "Single points on those structures in def2-TZVPD, with no counterpoise correction. ωB97M-V is the main method, and each molecule has the spin that is lowest in it. Open shells are unrestricted, and so is a singlet saddle, pair's complex or molecule with a partly filled d shell, where ωB97X-D3(BJ) finds that lower. Those states were tested for stability only in that functional, from which the others start. The d⁰ molecules of Cr, Ru and Os were tested too, unless a doubt says otherwise, but are taken as open shells only where all four functionals prefer that by 8 kJ/mol or more, since exact exchange favours it. Other singlet molecules are restricted and untested. r²SCAN has no exact exchange, and usually puts barriers too low. Spin–orbit coupling is left out, but for the levels of free O, OH and halogen atoms, which are from separate first-order PBE0 runs in our DFT code.", "thermal_terms": "Ideal gases at 1 bar, of rigid rotors with unscaled harmonic vibrations, each in one conformer. The entropy of modes under about 100 cm⁻¹ is damped by Grimme's formula. All the methods share these terms.", "rates": "Transition-state theory from the free reactants over each saddle, with Eckart's tunnelling. That is in series with their meeting, as hard spheres 5 Å across, and with the products' parting, by detailed balance with such a meeting (or for a single product, with its falling apart at kT/h). They're forward rates, in the limit of high pressure, with any complex in a steady state. An error of 10 kJ/mol changes one eightfold at 300 °C. The shared entropies' error can be tenfold too, and isn't in the spread."}, "known_errors": ["Against measurements on small molecules, ωB97M-V missed three of our five marks. Its reaction enthalpies are off by 7 kJ/mol on average (8%) in 27 cases with no transition metal, which passed, and by 20 (24%) in 14 with one, which missed. Its 16 rates of abstraction are off threefold on average, which passed. Its 12 other rates are off twentyfold, and their changes between like cases by 106%, which missed. The worst are its only two of transition metals: Ti(NMe2)4 with NH3 is ten million times too slow, for no known reason, and Fe(CO)4 with H2, which changes spin, 20,000 times too fast. Its 20 activation energies are off by 7 kJ/mol (42%), which missed. In that order CCSD(T), which lacks that Ti case, is off by 6%, 16%, elevenfold, eightfold and 21%. Four more cases have no calculated rate. Nearly all the rates are of silanes and germanes, and none is of Mo, W, Ru, Rh or Ir, nor of an exchange between centres, a silylation, an addition to an oxo or a transfer of O.", "In 47 random cases with a rate, most of them small, a separate search from other random starts gave one over ten times higher in 1 (2%), by 300,000 times, and over ten times lower in 2.", "DFT refines only the potential's lowest saddle for a stage, unless that fails. "], "molecules": {"Ir(acac)(CO)2": {"spin": "singlet", "reacting_bonds": ["Ir–O 2.04 Å, order 0.47; summed over that group's 2 donor atoms, 0.94"], "charges_e": ["Ir +0.09"], "dipole_D": 4.24, "symmetry_number": 2}, "AlH3": {"spin": "singlet", "reacting_bonds": ["Al–H 1.59 Å, order 0.95"], "charges_e": ["Al +0.49"], "dipole_D": 0.0, "symmetry_number": 6}, "IrH(CO)2": {"spin": "singlet", "reacting_bonds": ["Ir–H 1.54 Å, order 0.97"], "charges_e": ["Ir -0.01"], "dipole_D": 1.49, "symmetry_number": 1}, "AlH2(acac)": {"spin": "singlet", "reacting_bonds": ["Al–O 1.84 Å, order 0.69; summed over that group's 2 donor atoms, 1.38"], "charges_e": ["Al +0.41"], "dipole_D": 5.37, "symmetry_number": 2}}, "reaction_enthalpy_at_298_K_kJ_mol": {"ωB97M-V": -73.0, "PW6B95-D3(BJ)": -78.9, "PBE0-D3(BJ)": -73.0, "r²SCAN-D4": -71.8, "range": "7.1 kJ/mol, 10% of their mean size", "signs": "agree"}, "of_which_zero_point_kJ_mol": 5.7, "reaction_entropy_at_298_K_J_mol_K": 40.9, "ωB97M-V_reaction_free_energy_at_1_bar_kJ_mol": {"100 °C": -88.7, "200 °C": -93.3, "300 °C": -98.1, "400 °C": -103.0}, "rates": {"°C": [100, 200, 300, 400], "log10_rate_constant_cm3_per_molecule_and_s": {"ωB97M-V": [-9.4, -9.3, -9.4, -9.7], "PW6B95-D3(BJ)": [-9.4, -9.4, -9.5, -9.9], "PBE0-D3(BJ)": [-9.4, -9.3, -9.5, -9.8], "r²SCAN-D4": [-9.4, -9.3, -9.4, -9.7], "range": [0.0, 0.1, 0.1, 0.2]}, "ωB97M-V_log10_chance_per_collision": [0.0, 0.0, -0.1, -0.5], "ωB97M-V_limited_at_300_°C_by": "the reactants' meeting, so this is only a ceiling, and the need to line up can make the real rate far lower", "ωB97M-V_tunnelling_factor_at_the_highest_saddle": [1.0, 1.0, 1.0, 1.0]}, "doubts": ["Some of these results are doubtful; see the notes after them."], "notes_on_the_results": {"doubts": ["In DFT the singlet path stops at an intermediate, and the rest of the way wasn't followed, so a higher saddle may have been missed.", "Its highest saddle lies below the free reactants in electronic energy, where transition-state theory overstates the rate. No barrier was sought on the way into the complex before it."]}, "run_times": ["search over shapes, conformers and spins, with the learned potential OrbMol-v2, 4 runs (4 to 19 atoms): 13 to 107 s each on 4 vCPUs (AMD EPYC, Intel Xeon).", "ωB97X-D3(BJ) relaxations and vibrations, and single points in four functionals, in PySCF, 2 runs (6 to 19 atoms): 769 to 1,615 s each on 16 vCPUs (AMD EPYC).", "ωB97X-D3(BJ) relaxations and vibrations, and single points in four functionals, in PySCF (4 atoms): 15 s on 4 vCPUs (AMD EPYC).", "ωB97X-D3(BJ) relaxations and vibrations, and single points in four functionals, in PySCF (17 atoms): 460 s on 8 vCPUs (AMD EPYC).", "search for a reaction's path, with the learned potential OrbMol-v2, 3 runs (23 atoms): 561 to 1,695 s each on 16 vCPUs (AMD EPYC, Intel Xeon).", "ωB97X-D3(BJ) relaxation of a complex, in PySCF, 2 runs (23 atoms): 1,253 to 1,481 s each on 16 vCPUs (AMD EPYC).", "ωB97X-D3(BJ) relaxation of a complex, its vibrations, and single points in four functionals, in PySCF, 3 runs (23 atoms): 3,738 to 5,892 s each on 16 vCPUs (AMD EPYC).", "ωB97X-D3(BJ) saddle search and vibrations, and single points in four functionals, in PySCF, 2 runs (23 atoms): 1,728 to 9,476 s each on 16 vCPUs (AMD EPYC, Intel Xeon)."]}